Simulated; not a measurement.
{"material": "Ca2MgPt2", "structure_type": "space group Immm", "space_group": "Immm (71)", "method": "Plane-wave PAW DFT, on a perfect, fully ordered crystal. r²SCAN, PBEsol and RPBE each relaxed it at 0 K within its space group, and searched its primitive cell for a lower electronic or magnetic state. Each keeps its own lattice. The main method is r²SCAN, whose lattice and moments any further method takes, with no such search. Spin–orbit coupling is left out unless it's named. The values are thermal means at 295 K over the interpolated bands' Fermi surface, of both spins. ρλ is the resistivity times the mean free path if every state has the same path, and at equal specularity and reflection a lower one usually means that walls and grain boundaries cost less. Its mean is that of the mean conductivity. The ballistic conductance is per area of the named plane. Sheets are counted in the double-zone scheme where the space group sticks bands together. These values have no lab check of their own.", "conventional_cell_by_method": {"r²SCAN": {"a_A": 4.2929, "b_A": 5.8387, "c_A": 8.7651}, "PBEsol": {"a_A": 4.2991, "b_A": 5.7719, "c_A": 8.6694}, "RPBE": {"a_A": 4.3733, "b_A": 5.9409, "c_A": 8.9389}}, "primitive_cell_in_r²SCAN": {"vectors_A": [[-2.1464, 2.9193, 4.3826], [2.1464, -2.9193, 4.3826], [2.1464, 2.9193, -4.3826]], "fractional_sites": [["Ca", 0.3, 0.3, 0.0], ["Ca", 0.7, 0.7, 0.0], ["Mg", 0.0, 0.5, 0.5], ["Pt", 0.2679, 0.0, 0.2679], ["Pt", 0.7321, 0.0, 0.7321]]}, "by_method": {"r²SCAN": {"rho_lambda_1e-16_ohm_m2": {"along a": 13.1, "along b": 12.8, "along c": 20.2, "mean": 14.7}, "ballistic_conductance_1e15_S_m2": {"(001)": 0.381, "(100)": 0.522, "(010)": 0.557, "(110)": 0.546, "(101)": 0.523, "(011)": 0.526, "(111)": 0.541, "mean over all planes": 0.509}, "area_of_both_spins_per_A2": 20.8, "mean_speed_1e5_m_s": 7.59, "states_per_eV_and_atom": 0.411}, "PBEsol": {"rho_lambda_1e-16_ohm_m2": {"along a": 13.0, "along b": 12.7, "along c": 19.8, "mean": 14.5}, "ballistic_conductance_1e15_S_m2": {"(001)": 0.387, "(100)": 0.53, "(010)": 0.56, "(110)": 0.553, "(101)": 0.529, "(011)": 0.534, "(111)": 0.549, "mean over all planes": 0.516}, "area_of_both_spins_per_A2": 21.0, "mean_speed_1e5_m_s": 7.17, "states_per_eV_and_atom": 0.435}, "RPBE": {"rho_lambda_1e-16_ohm_m2": {"along a": 14.0, "along b": 13.1, "along c": 20.5, "mean": 15.3}, "ballistic_conductance_1e15_S_m2": {"(001)": 0.374, "(100)": 0.495, "(010)": 0.541, "(110)": 0.524, "(101)": 0.499, "(011)": 0.512, "(111)": 0.52, "mean over all planes": 0.492}, "area_of_both_spins_per_A2": 20.0, "mean_speed_1e5_m_s": 7.25, "states_per_eV_and_atom": 0.438}, "r²SCAN with spin–orbit coupling": {"rho_lambda_1e-16_ohm_m2": {"along a": 13.9, "along b": 14.0, "along c": 21.2, "mean": 15.7}, "ballistic_conductance_1e15_S_m2": {"(001)": 0.362, "(100)": 0.494, "(010)": 0.516, "(110)": 0.511, "(101)": 0.497, "(011)": 0.488, "(111)": 0.506, "mean over all planes": 0.477}, "area_of_both_spins_per_A2": 19.4, "mean_speed_1e5_m_s": 6.83, "states_per_eV_and_atom": 0.425}, "LAK": {"rho_lambda_1e-16_ohm_m2": {"along a": 13.0, "along b": 13.0, "along c": 20.0, "mean": 14.8}, "ballistic_conductance_1e15_S_m2": {"(001)": 0.384, "(100)": 0.522, "(010)": 0.553, "(110)": 0.546, "(101)": 0.526, "(011)": 0.521, "(111)": 0.54, "mean over all planes": 0.508}, "area_of_both_spins_per_A2": 20.7, "mean_speed_1e5_m_s": 7.71, "states_per_eV_and_atom": 0.4}, "TASK": {"rho_lambda_1e-16_ohm_m2": {"along a": 13.2, "along b": 12.4, "along c": 20.5, "mean": 14.6}, "ballistic_conductance_1e15_S_m2": {"(001)": 0.378, "(100)": 0.52, "(010)": 0.576, "(110)": 0.553, "(101)": 0.523, "(011)": 0.535, "(111)": 0.546, "mean over all planes": 0.514}, "area_of_both_spins_per_A2": 20.9, "mean_speed_1e5_m_s": 8.19, "states_per_eV_and_atom": 0.381}, "HSE06": {"rho_lambda_1e-16_ohm_m2": {"along a": 13.2, "along b": 13.4, "along c": 19.1, "mean": 14.8}, "ballistic_conductance_1e15_S_m2": {"(001)": 0.399, "(100)": 0.519, "(010)": 0.54, "(110)": 0.537, "(101)": 0.524, "(011)": 0.517, "(111)": 0.534, "mean over all planes": 0.506}, "area_of_both_spins_per_A2": 20.6, "mean_speed_1e5_m_s": 8.78, "states_per_eV_and_atom": 0.344}}, "mean_rho_lambda": {"range_across_methods_as_percent_of_their_mean": 8.0, "over_copper's_in_the_same_functional": {"r²SCAN": 2.24, "PBEsol": 2.23, "RPBE": 2.2, "r²SCAN with spin–orbit coupling": 2.39, "LAK": 2.24, "TASK": 2.22, "HSE06": 2.25}}, "sheets_in_r²SCAN_at_0_K_with_at_least_1_percent_of_the_area": [{"copies": 1, "form": "open", "percent_of_the_area": 52.0, "mean_speed_1e5_m_s": 8.25}, {"copies": 1, "form": "open", "percent_of_the_area": 47.0, "mean_speed_1e5_m_s": 6.68}, {"copies": 1, "form": "closed, around holes", "percent_of_the_area": 1.3, "mean_speed_1e5_m_s": 5.2}], "percent_of_the_projected_states_within_0.1_eV_of_the_Fermi_level_in_r²SCAN": {"Ca s": 33, "Ca p": 5, "Ca d": 12, "Mg s": 11, "Mg p": 5, "Pt s": 9, "Pt p": 11, "Pt d": 14}, "run_times": ["r²SCAN relaxation of the crystal, with a search for lower electronic states, in the DFT code (5 atoms): 1,030 s on 32 vCPUs (Intel Xeon).", "PBEsol relaxation of the crystal, with a search for lower electronic states, in the DFT code (5 atoms): 206 s on 32 vCPUs (AMD EPYC).", "RPBE relaxation of the crystal, with a search for lower electronic states, in the DFT code (5 atoms): 1,207 s on 32 vCPUs (Intel Xeon).", "r²SCAN Fermi surface, in the DFT code (5 atoms): 87 s on 16 vCPUs (Intel Xeon).", "PBEsol Fermi surface, in the DFT code (5 atoms): 28 s on 16 vCPUs (Intel Xeon).", "RPBE Fermi surface, in the DFT code (5 atoms): 15 s on 16 vCPUs (AMD EPYC).", "r²SCAN with spin–orbit coupling Fermi surface, in the DFT code (5 atoms): 200 s on 16 vCPUs (Intel Xeon).", "LAK Fermi surface, in the DFT code (5 atoms): 29 s on 16 vCPUs (AMD EPYC).", "TASK Fermi surface, in the DFT code (5 atoms): 21 s on 16 vCPUs (AMD EPYC 9R45).", "HSE06 Fermi surface, in the DFT code (5 atoms): 51 s on 16 vCPUs (AMD EPYC)."]}